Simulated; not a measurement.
{"title": "Diffusion of F through Re, as an interstitial", "series": ["F in elemental metals, between the sites", "Light impurities in Re, between the sites"], "method": "Plane-wave PAW DFT in VASP 6.6.1, in a neutral periodic cell of the ideal crystal, of fixed size, with no spin–orbit coupling. The supercells have no spin, though PBEsol tested the guest's main structures for a moment. The learned potentials PET-OMat-S 1.0 and PET-MAD-S 1.6 proposed structures and shaped the optimiser's steps, and give none of the values. r²SCAN relaxed them with quicker settings: a coarse 2×2×2 k-mesh, a smearing of 0.2 eV, a cutoff of 400 eV, and softer PAW datasets, some with fewer semicore shells. Those also gave the guest's force constants, by central differences with the host held still. Its final energies are single points at 500 eV, with the recommended or harder datasets, on a 5×5×5 mesh in the coarse mesh's density (Harris's energy), extrapolated from a smearing of 0.1 eV to none. For those each structure was given any symmetry that it had within 0.1 Å, and stretched to those datasets' lattice, which was relaxed at 800 eV. r²SCAN+rVV10, PBEsol and RPBE gave single points at those structures on the coarse mesh, stretched to each one's own lattice (for r²SCAN+rVV10 only to first order, by the pressure), and take r²SCAN's correction for the mesh and its force constants. Each relaxed its own gases and elements.", "search": "Between them the potentials found 6 forms and tried 90 paths. r²SCAN's runs on those that could matter numbered 10 for single points, 1 for relaxations and 3 for searches for saddles. Each new saddle that converged was followed down to its ends. Twenty random cases were searched again, harder and from another seed but with the same potentials. They gave no path that was over 0.02 eV (1%) lower. The guest may push out a host atom that stays near, but the crystal has no other defect. In a real film, grain boundaries are often much faster than the lattice.", "definitions": "A migration barrier is the highest saddle of the lowest path found on which the guest can travel without end in those directions, over its lowest form. Directions are on the conventional cell's three axes. The diffusivity is a lone interstitial's, from harmonic transition-state theory for each hop found, summed over the crystal's network of them. It counts only the guest's own vibrations, and leaves out the host's, tunnelling, recrossing, expansion, melting and changes of phase. The theory fails where a barrier is under a few kT, and an error of 0.1 eV is 0.75 decades at 400 °C. The activation energy and D₀ are those of the tangent to ln D against 1/kT. The permeability is the interstitials' steady flux times a film's thickness, with 1 bar of each named gas on one side and no guest on the other. It assumes a dilute solution, surfaces in equilibrium with the gases, and that no compound of the guest forms, so under a reactive gas it's only a coefficient, to be scaled down to the guest's real activity. A relaxation volume is the defect's swelling of the crystal at a fixed shape: the rise in the cell's pressure times its volume, over the bulk modulus for an even scaling of the perfect crystal. A free crystal's can differ much where the crystal is anisotropic or its atoms shift under pressure, and a small one even in sign. The strain energy is roughly what the even swelling would release, and hasn't been taken off.", "known_errors": "We found no sound measurement for this sort of guest and host, so these values are unchecked. In tests, a still finer mesh moved barriers by up to 0.04 eV (3%) in eight cases, harder datasets at 600 eV by up to 0.01 eV (1%) in six, and a self-consistent density by as much in five. The fine mesh's own correction can be 0.2 eV (about 10%), so the path that the coarse one chose may not be quite the lowest. The cell's size wasn't tested. Relaxation volumes come from the coarse mesh, and were up to 12% off for five interstitials, and probably about 20% for copper's vacancy, though one doubtful test gave 50%. A hop that seemed to lie well under the highest had only one single point, which can miss its top.", "host": {"name": "Re", "structure": "hexagonal close-packed", "space_group": "P6_3/mmc (194)", "r²SCAN lattice constants, Å": [2.765, 2.765, 4.474], "r²SCAN bulk modulus, under a uniform stretch with no relaxation, GPa": 389, "supercell": "96 sites, about 11 Å or more from their images"}, "traps": "In r²SCAN, a vacancy binds this guest by 3.49 eV. With vacancies in equilibrium, r²SCAN has only about 10^-3 of the guests as interstitials at 400 °C. So a measured diffusivity would be that much lower, unless the guest moves faster with vacancies, which wasn't calculated. Such traps lower the effective diffusivity, but not the steady permeation by interstitials.", "values": {"migration barrier along [0 0 1], eV": {"static": {"r²SCAN": 0.95, "r²SCAN+rVV10": 0.94, "PBEsol": 0.89, "RPBE": 0.81}, "with zero-point energies": {"r²SCAN": 0.93, "r²SCAN+rVV10": 0.92, "PBEsol": 0.83, "RPBE": 0.77}}, "migration barrier in all three dimensions, eV": {"static": {"r²SCAN": 1.55, "r²SCAN+rVV10": 1.57, "PBEsol": 1.52, "RPBE": 1.4}, "with zero-point energies": {"r²SCAN": 1.52, "r²SCAN+rVV10": 1.54, "PBEsol": 1.49, "RPBE": 1.36}}, "agreement": "r²SCAN, r²SCAN+rVV10, PBEsol and RPBE put the lowest static barrier from 0.81 to 0.95 eV, a spread of 15% of r²SCAN's value.", "diffusivity in the fastest direction": {"direction, in r²SCAN at 400 °C": "along [0 0 1]", "log₁₀ D, with D in m²/s": {"100 °C": {"r²SCAN": -19.4, "r²SCAN+rVV10": -19.3, "PBEsol": -18.0, "RPBE": -17.4}, "400 °C": {"r²SCAN": -13.7, "r²SCAN+rVV10": -13.7, "PBEsol": -12.8, "RPBE": -12.6}, "800 °C": {"r²SCAN": -11.1, "r²SCAN+rVV10": -11.1, "PBEsol": -10.5, "RPBE": -10.4}}, "activation energy at 400 °C, eV": {"r²SCAN": 0.94, "r²SCAN+rVV10": 0.93, "PBEsol": 0.84, "RPBE": 0.79}, "log₁₀ D₀ at 400 °C, with D₀ in m²/s": {"r²SCAN": -6.7, "r²SCAN+rVV10": -6.7, "PBEsol": -6.5, "RPBE": -6.7}}, "diffusivity in the slowest direction": {"direction, in r²SCAN at 400 °C": "within the (0 0 1) plane", "log₁₀ D, with D in m²/s": {"100 °C": {"r²SCAN": -27.0, "r²SCAN+rVV10": -27.4, "PBEsol": -26.7, "RPBE": -25.0}, "400 °C": {"r²SCAN": -17.8, "r²SCAN+rVV10": -17.9, "PBEsol": -17.6, "RPBE": -16.6}, "800 °C": {"r²SCAN": -13.5, "r²SCAN+rVV10": -13.6, "PBEsol": -13.3, "RPBE": -12.7}}, "activation energy at 400 °C, eV": {"r²SCAN": 1.54, "r²SCAN+rVV10": 1.57, "PBEsol": 1.52, "RPBE": 1.39}, "log₁₀ D₀ at 400 °C, with D₀ in m²/s": {"r²SCAN": -6.2, "r²SCAN+rVV10": -6.2, "PBEsol": -6.2, "RPBE": -6.2}}, "log₁₀ of the permeability in the fastest direction, in atoms m⁻¹ s⁻¹": {"under F₂": {"100 °C": {"r²SCAN": -19.4, "r²SCAN+rVV10": -19.0, "PBEsol": -24.2, "RPBE": -27.2}, "400 °C": {"r²SCAN": -2.9, "r²SCAN+rVV10": -2.7, "PBEsol": -5.5, "RPBE": -7.3}, "800 °C": {"r²SCAN": 4.8, "r²SCAN+rVV10": 4.9, "PBEsol": 3.2, "RPBE": 2.0}}, "under HF and H₂": {"100 °C": {"r²SCAN": -56.8, "r²SCAN+rVV10": -56.3, "PBEsol": -61.3, "RPBE": -63.0}, "400 °C": {"r²SCAN": -23.8, "r²SCAN+rVV10": -23.5, "PBEsol": -26.2, "RPBE": -27.2}, "800 °C": {"r²SCAN": -8.4, "r²SCAN+rVV10": -8.3, "PBEsol": -9.9, "RPBE": -10.6}}}}, "the lowest form, in r²SCAN": {"form": "The guest lies 1.5 Å from the nearest site, which is one of Re.", "guest's nearest atoms' distances, Å": {"Re": [2.01, 2.04, 2.04, 2.04]}, "guest's Bader charge, e": -0.76, "guest's Bader volume, Å³": 6.9, "quanta of the guest's vibrations, meV": [60, 60, 79], "relaxation volume, Å³": 12.0, "strain energy of the fixed cell, eV": 0.12, "atoms around the guest (x y z from it, Å)": "Re 0.00 0.00 -2.01; Re 1.58 -0.91 0.92; Re -1.58 -0.91 0.92; Re 0.00 1.82 0.92; Re 0.00 0.00 3.01; Re 2.76 -0.01 -1.51; Re -2.76 -0.01 -1.51; Re -1.37 2.40 -1.51; Re 1.37 2.40 -1.51; Re 1.39 -2.38 -1.51; Re -1.39 -2.38 -1.51; Re 2.78 1.61 0.71; Re -2.78 1.61 0.71; Re 0.00 -3.21 0.71"}, "the highest saddle for travel along [0 0 1], in r²SCAN": {"on a hop in which": "the guest moves 0.94 Å", "form": "The guest lies 1.6 Å from the nearest site, which is one of Re.", "guest's nearest atoms' distances, Å": {"Re": [1.95, 1.95, 1.95]}, "guest's Bader charge, e": -0.75, "guest's Bader volume, Å³": 6.6, "quanta of the guest's vibrations across the path, meV": [83, 83], "relaxation volume, Å³": 11.5, "strain energy of the fixed cell, eV": 0.11, "atoms around the guest (x y z from it, Å)": "Re 0.00 1.95 0.00; Re 1.68 -0.97 0.00; Re -1.68 -0.97 0.00; Re 1.41 0.82 2.26; Re -1.41 0.82 2.26; Re 0.00 -1.63 2.26; Re 1.41 0.82 -2.26; Re -1.41 0.82 -2.26; Re 0.00 -1.63 -2.26; Re 2.77 1.60 0.00; Re -2.77 1.60 0.00; Re 0.00 -3.19 0.00"}, "the highest saddle for travel in all three dimensions, in r²SCAN": {"on a hop in which": "the guest moves 1.62 Å", "form": "The guest lies 1.53 Å from the nearest site, which is one of Re.", "guest's nearest atoms' distances, Å": {"Re": [2.0, 2.0, 2.13, 2.41]}, "guest's Bader charge, e": -0.78, "guest's Bader volume, Å³": 7.1, "quanta of the guest's vibrations across the path, meV": [58, 71], "relaxation volume, Å³": 13.0, "strain energy of the fixed cell, eV": 0.14, "atoms around the guest (x y z from it, Å)": "Re 1.76 0.19 0.93; Re -1.76 0.19 0.93; Re 0.00 0.93 -1.91; Re 0.00 -2.32 0.64; Re 1.44 -1.46 -1.66; Re -1.44 -1.46 -1.66; Re 0.00 2.61 0.68; Re 0.00 0.98 2.91; Re 2.77 0.95 -1.62; Re -2.77 0.95 -1.62"}, "path": {"about": "These hops can be repeated without end, with any steps between forms that differ by under 0.35 Å, which are taken to have no barrier and aren't listed. Energies here are r²SCAN's with the quicker settings, which can be 0.1 eV or more off, over form A, which is the lowest. A form with no energy wasn't fully relaxed in DFT, and its shape may be a learned potential's. A is in none of these hops, so the barrier includes their forms' height over it, and reaching them from A may cost more.", "forms": {"A": {"energy, eV": 0.0, "form": "The guest lies 1.5 Å from the nearest site, which is one of Re.", "guest's nearest atoms' distances, Å": {"Re": [2.01, 2.04, 2.04, 2.04]}}, "B": {"energy, eV": null, "form": "The guest lies 1.66 Å from the nearest site, which is one of Re.", "guest's nearest atoms' distances, Å": {"Re": [2.01, 2.01, 2.01, 2.5, 2.5, 2.5]}}}, "hops": [{"from": "B", "to": "B", "in which": "the guest moves 1.3 Å", "top, eV": 0.96}, {"from": "B", "to": "B", "in which": "the guest moves 0.94 Å", "top, eV": 0.99}]}, "run_times": ["a perfect crystal, relaxed in r²SCAN in VASP, 3 runs (2 atoms): 370 to 616 s each on 32 vCPUs (AMD EPYC).", "a perfect crystal, relaxed in PBEsol in VASP, 2 runs (2 atoms): 94 to 211 s each on 32 vCPUs (AMD EPYC, Intel Xeon).", "a perfect crystal, relaxed in RPBE in VASP, 2 runs (2 atoms): 119 to 261 s each on 32 vCPUs (AMD EPYC).", "a perfect crystal, relaxed in r²SCAN+rVV10 in VASP, 2 runs (2 atoms): 210 to 785 s each on 32 vCPUs (AMD EPYC).", "a reference gas, relaxed in r²SCAN in VASP, with its vibrations, 3 runs (2 atoms): 197 to 355 s each on 16 vCPUs (AMD EPYC, Intel Xeon).", "a reference gas, relaxed in PBEsol in VASP, with its vibrations, 3 runs (2 atoms): 142 to 195 s each on 16 vCPUs (AMD EPYC, Intel Xeon).", "a reference gas, relaxed in RPBE in VASP, with its vibrations, 3 runs (2 atoms): 90 to 153 s each on 16 vCPUs (AMD EPYC).", "a reference gas, relaxed in r²SCAN+rVV10 in VASP, with its vibrations, 3 runs (2 atoms): 550 to 829 s each on 16 vCPUs (AMD EPYC).", "single points in r²SCAN and r²SCAN+rVV10 in VASP, with Bader charges by critic2, and r²SCAN's levels on the fine mesh, 5 runs (96 to 97 atoms): 4,802 to 17,159 s each on 32 vCPUs (AMD EPYC).", "a PBEsol single point in VASP, on the coarse mesh, 5 runs (96 to 97 atoms): 823 to 1,803 s each on 16 vCPUs (AMD EPYC, Intel Xeon).", "a RPBE single point in VASP, on the coarse mesh, 5 runs (96 to 97 atoms): 1,009 to 1,308 s each on 16 vCPUs (AMD EPYC, Intel Xeon).", "a search for forms and paths with the learned potential PET-OMat-S 1.0, which only proposes structures (97 atoms): 243 s on 8 vCPUs (Intel Xeon).", "a search for forms and paths with the learned potential PET-MAD-S 1.6, which only proposes structures (97 atoms): 846 s on 8 vCPUs (Intel Xeon).", "the choice of the next runs, with any further paths from the learned potential PET-OMat-S 1.0, 4 runs: 1 to 33 s each on 4 vCPUs (AMD EPYC, Intel Xeon).", "a r²SCAN single point in VASP, to screen a proposed structure, 10 runs (97 atoms): 743 to 2,791 s each on 16 vCPUs (AMD EPYC, Intel Xeon).", "a r²SCAN relaxation in VASP, with the guest's force constants (97 atoms): 3,650 s on 32 vCPUs (AMD EPYC).", "a r²SCAN search for a saddle in VASP, with the guest's force constants and a descent to its ends, 3 runs (97 atoms): 4,929 to 7,120 s each on 32 vCPUs (AMD EPYC, Intel Xeon).", "PBEsol single points in VASP, with and without spin, 2 runs (97 atoms): 4,547 to 6,807 s each on 16 vCPUs (AMD EPYC)."]}